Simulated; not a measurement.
{"material": "Pbcm TlF(100) on Fddd RuAl₂(101)", "family": "junctions of semiconductors and insulators", "design": {"substrate": "RuAl2", "film": "TlF", "fit": 1}, "method": "One abrupt interface between two stoichiometric slabs in vacuum, at 0 K, with the film strained to the substrate. Indices are on the axes of each space group's standard setting. Each crystal was relaxed beforehand in r²SCAN+rVV10 in VASP. The learned potential PET-MAD ranked its faces and endings, and with D3 chose the arrangement, and but for magnetic metals and some other magnets set the film's thinning and inner displacements and each slab's far face, which DFT holds as they are. r²SCAN+rVV10 in our DFT code (PAW, 480 eV, dipole correction) relaxed up to 6 Å on each side of the interface, and the same atoms of each slab alone, for up to three pairs of endings. The values are those of the pair with the highest work of separation less the cost of its two cuts, which is the potential's less what the bare slabs gain in DFT. Band edges are those of the unstrained bulk crystals in HSE06, plus any spin–orbit shift from r²SCAN in VASP, lined up by the atoms' potentials in each slab's middle, and followed to the interface along any field there.", "check_against_measurements": {"summary": "The valence offsets were compared with published measurements on 103 pairs, whatever face was measured, and the conduction offsets on 40, many of them derived from measured gaps. They were 0.91 and 0.93 eV off (root mean square). Half of the valence offsets were within 0.38 eV, but 19 missed by over 1 eV, and the worst by 3.9 eV. Sorted afterwards, those with a face that is said to be made neutral by a partly filled plane, or with a warning of a field, did no better than predicting no change, and those with a gap of over 6 eV were about 1.2 eV off. The work and the dipole are unchecked. About a fifth of the library was added after this comparison: most of its magnets, ordered alloys and semimetals, every crystal of over 24 atoms, and those with Pr, Nd or a noble gas.", "properties": {"valence offset": {"bar": "missed, with a mean error in a change of 0.92 eV, against a bar of 0.35 and 1.76 for predicting no change", "least_change_taken_as_resolved": "0.95 eV"}, "conduction offset": {"bar": "missed, with a mean error in a change of 0.70 eV, against a bar of 0.35 and 1.42 for predicting no change", "least_change_taken_as_resolved": "0.95 eV"}}}, "warnings": ["Nothing tests how far the two crystals would react in time, or whether this interface could be grown. Other faces, endings or oxygen contents can give very different values."], "caution": "Some of these results are doubtful; see the notes after them.", "substrate": {"formula": "RuAl2", "space_group": "Fddd", "lattice_lengths_A": [4.699, 7.963, 8.772], "face": "(101)", "cells_in_the_ending": 1, "outer_planes_before_relaxing": "Ru₂Al₄, Ru₂Al₄ at 2.1 Å", "on_the_relaxed_bare_face": "each element's outermost atom lies at a depth of 0.0 Å for Al and 0.3 Å for Ru", "hse06_gap_eV": 0.59, "r2scan_rvv10_gap_without_spin_orbit_coupling_eV": 0.18, "spin_orbit_coupling_included": true, "bare_ionisation_energy_eV": 4.56, "bare_electron_affinity_eV": 3.96}, "film": {"formula": "TlF", "space_group": "Pbcm", "lattice_lengths_A": [6.046, 5.356, 5.044], "face": "(100)", "cells_in_the_ending": 1, "outer_planes_before_relaxing": "Tl₂, F₂ at 0.8 Å, F₂ at 2.4 Å", "on_the_relaxed_bare_face": "each element's outermost atom lies at a depth of 0.0 Å for Tl and 0.8 Å for F", "note": "The lattice lengths are the unstrained crystal's, and the bare levels the strained film's.", "hse06_gap_eV": 3.49, "r2scan_rvv10_gap_without_spin_orbit_coupling_eV": 3.12, "spin_orbit_coupling_included": true, "bare_ionisation_energy_eV": 6.15, "bare_electron_affinity_eV": 2.65}, "fit": "3 cells of TlF(100) on 2 of RuAl₂(101), with [001] along [10-1], in 79.2 Å² and 204 atoms; the film is strained by −0.9% and −1.4% in the plane and +1.2% along its normal", "values": {"valence_offset_eV": -2.78, "conduction_offset_eV": 0.12, "work_of_separation_J_per_m2": 0.52, "shortest_distance_across_A": 2.76, "interface_dipole_eV": -1.19, "alignment": "between types I and II, as the two conduction edges are nearly level"}, "standard_errors": {}, "definitions": {"valence_offset_eV": "The film's valence edge less the substrate's.", "conduction_offset_eV": "The film's conduction edge less the substrate's.", "work_of_separation_J_per_m2": "The energy to part the interface into two relaxed slabs, with the film still strained.", "shortest_distance_across_A": "The shortest distance between an atom of the substrate and one of the film.", "interface_dipole_eV": "How far joining raises the film's levels against the substrate's, from where a common vacuum level puts them."}, "search": ["the learned potential PET-MAD, with D3's dispersion, relaxed 32 placings, and has a work of separation of 0.64 J/m² for this one", "RuAl₂ ends, before relaxing and in one cell of its face, in Ru₂Al₄, Ru₂Al₄ at 2.1 Å", "TlF ends, before relaxing and in one cell of its face, in Tl₂, F₂ at 0.8 Å, F₂ at 2.4 Å"], "other_endings": [], "bonding": "shortest distance across 2.76 Å (Tl–Ru, the film's atom first); contacts within 1.17 times their covalent radii and 0.7 Å of both atoms' shortest: Tl–Ru 5.0 per nm² at 2.76–2.80 Å, Tl–Al 2.5 per nm² at 3.00–3.01 Å", "structure": {"cell_A": [[4.976, 0.0, 0.0], [0.0, 15.925, 0.0], [0.0, 0.0, 53.76]], "symbols": "Ru Ru Al Al Al Al Ru Ru Al Al Al Al Ru Ru Al Al Al Al Ru Ru Al Al Al Al Ru Ru Al Al Al Al Ru Ru Al Al Al Al Ru Ru Al Al Al Al Ru Ru Al Al Al Al Ru Ru Al Al Al Al Ru Ru Al Al Al Al Ru Ru Al Al Al Al Ru Ru Al Al Al Al Ru Ru Al Al Al Al Ru Ru Al Al Al Al Ru Ru Al Al Al Al Ru Ru Al Al Al Al Ru Ru Al Al Al Al Ru Ru Al Al Al Al Ru Ru Al Al Al Al Ru Ru Al Al Al Al Ru Ru Al Al Al Al Ru Ru Al Al Al Al Tl Tl F F F F Tl Tl Tl Tl F F F F Tl Tl Tl Tl F F F F Tl Tl Tl Tl F F F F Tl Tl Tl Tl F F F F Tl Tl Tl Tl F F F F Tl Tl Tl Tl F F F F Tl Tl Tl Tl F F F F Tl Tl Tl Tl F F F F Tl Tl", "substrate_atoms": 132, "positions_from_the_learned_potential_A": [[3.59, 5.94, 7.62], [1.1, 4.01, 7.62], [3.57, 3.38, 7.29], [1.08, 6.58, 7.29], [3.67, 0.45, 7.41], [1.19, 1.53, 7.42], [2.51, 1.97, 9.57], [0.03, 0.02, 9.56], [2.47, 7.29, 9.47], [4.96, 2.66, 9.47], [2.56, 4.58, 9.53], [0.07, 5.37, 9.53], [1.41, 5.97, 11.62], [3.9, 3.98, 11.62], [1.4, 3.33, 11.58], [3.89, 6.62, 11.58], [1.45, 0.63, 11.58], [3.93, 1.36, 11.58], [0.3, 1.99, 13.66], [2.79, 0.0, 13.66], [0.3, 7.33, 13.66], [2.79, 2.62, 13.66], [0.3, 4.61, 13.66], [2.79, 5.34, 13.66], [4.17, 5.97, 15.73], [1.68, 3.98, 15.73], [4.17, 3.35, 15.73], [1.68, 6.6, 15.73], [4.17, 0.63, 15.73], [1.68, 1.36, 15.73], [3.06, 1.99, 17.8], [0.57, 0.0, 17.8], [3.06, 7.33, 17.8], [0.57, 2.62, 17.8], [3.06, 4.61, 17.8], [0.57, 5.34, 17.8], [1.95, 5.97, 19.87], [4.44, 3.98, 19.87], [1.95, 3.35, 19.87], [4.44, 6.6, 19.87], [1.95, 0.63, 19.87], [4.44, 1.36, 19.87], [0.84, 1.99, 21.94], [3.33, 0.0, 21.94], [0.84, 7.33, 21.94], [3.33, 2.62, 21.94], [0.84, 4.61, 21.94], [3.33, 5.34, 21.94], [4.71, 5.97, 23.99], [2.22, 3.98, 24.0], [4.71, 3.34, 24.04], [2.22, 6.6, 24.01], [4.68, 0.63, 24.04], [2.2, 1.37, 24.04], [3.6, 1.99, 26.08], [1.11, 0.01, 26.08], [3.62, 7.3, 26.07], [1.13, 2.65, 26.16], [3.57, 4.6, 26.09], [1.08, 5.36, 26.08], [2.51, 6.02, 28.01], [0.01, 4.04, 28.1], [2.52, 3.42, 28.29], [0.04, 6.64, 28.21], [2.42, 0.46, 28.21], [4.91, 1.54, 28.22], [3.59, 13.9, 7.62], [1.1, 11.97, 7.62], [3.57, 11.34, 7.29], [1.08, 14.54, 7.29], [3.67, 8.42, 7.41], [1.19, 9.49, 7.42], [2.51, 9.93, 9.57], [0.03, 7.98, 9.56], [2.47, 15.25, 9.47], [4.96, 10.62, 9.47], [2.56, 12.54, 9.53], [0.07, 13.33, 9.53], [1.41, 13.93, 11.62], [3.9, 11.94, 11.62], [1.4, 11.3, 11.58], [3.89, 14.58, 11.58], [1.45, 8.59, 11.58], [3.93, 9.33, 11.58], [0.3, 9.95, 13.66], [2.79, 7.96, 13.66], [0.3, 15.29, 13.66], [2.79, 10.58, 13.66], [0.3, 12.57, 13.66], [2.79, 13.3, 13.66], [4.17, 13.93, 15.73], [1.68, 11.94, 15.73], [4.17, 11.31, 15.73], [1.68, 14.56, 15.73], [4.17, 8.59, 15.73], [1.68, 9.32, 15.73], [3.06, 9.95, 17.8], [0.57, 7.96, 17.8], [3.06, 15.29, 17.8], [0.57, 10.58, 17.8], [3.06, 12.57, 17.8], [0.57, 13.3, 17.8], [1.95, 13.93, 19.87], [4.44, 11.94, 19.87], [1.95, 11.31, 19.87], [4.44, 14.56, 19.87], [1.95, 8.59, 19.87], [4.44, 9.32, 19.87], [0.84, 9.95, 21.94], [3.33, 7.96, 21.94], [0.84, 15.29, 21.94], [3.33, 10.58, 21.94], [0.84, 12.57, 21.94], [3.33, 13.3, 21.94], [4.7, 13.94, 24.0], [2.22, 11.95, 23.99], [4.7, 11.32, 24.01], [2.22, 14.58, 24.04], [4.69, 8.61, 23.99], [2.2, 9.32, 24.0], [3.6, 9.94, 26.01], [1.12, 7.98, 26.0], [3.62, 15.28, 26.16], [1.13, 10.62, 26.07], [3.57, 12.57, 26.08], [1.08, 13.32, 26.09], [2.49, 13.88, 28.1], [0.02, 11.9, 28.01], [2.53, 11.28, 28.21], [0.02, 14.5, 28.3], [2.47, 8.52, 28.06], [4.96, 9.4, 28.07], [2.44, 10.36, 46.47], [4.93, 12.89, 46.47], [2.44, 7.96, 45.68], [4.93, 9.99, 45.69], [4.92, 12.63, 44.04], [2.44, 10.62, 44.04], [4.93, 10.23, 43.26], [2.43, 7.71, 43.26], [2.44, 10.36, 40.32], [4.93, 12.88, 40.31], [2.44, 7.97, 39.54], [4.92, 9.96, 39.53], [4.93, 12.61, 37.89], [2.44, 10.63, 37.89], [4.93, 10.22, 37.11], [2.44, 7.71, 37.11], [2.43, 10.36, 33.6], [4.93, 12.92, 34.17], [2.43, 7.91, 32.69], [4.92, 10.03, 32.69], [4.96, 12.99, 31.77], [2.42, 10.93, 31.23], [4.92, 10.92, 30.58], [2.43, 7.03, 30.57], [2.44, 5.05, 46.47], [4.93, 7.58, 46.47], [2.44, 2.65, 45.68], [4.93, 4.68, 45.69], [4.92, 7.32, 44.04], [2.44, 5.31, 44.04], [4.93, 4.92, 43.26], [2.43, 2.4, 43.26], [2.44, 5.05, 40.32], [4.93, 7.57, 40.31], [2.44, 2.66, 39.54], [4.92, 4.65, 39.53], [4.93, 7.3, 37.89], [2.44, 5.32, 37.89], [4.93, 4.91, 37.11], [2.44, 2.41, 37.11], [2.44, 5.02, 34.17], [4.92, 7.57, 33.59], [2.45, 2.58, 33.61], [4.94, 4.69, 33.23], [4.91, 7.02, 31.22], [2.46, 4.96, 31.76], [4.93, 4.49, 30.79], [2.45, 2.29, 31.13], [2.44, 15.67, 46.47], [4.93, 2.27, 46.47], [2.44, 13.26, 45.68], [4.93, 15.29, 45.69], [4.92, 2.01, 44.04], [2.44, 0.01, 44.04], [4.93, 15.53, 43.26], [2.43, 13.02, 43.26], [2.44, 15.67, 40.32], [4.93, 2.26, 40.31], [2.44, 13.28, 39.54], [4.92, 15.27, 39.53], [4.93, 1.99, 37.89], [2.44, 0.02, 37.89], [4.93, 15.53, 37.11], [2.44, 13.02, 37.11], [2.45, 15.63, 34.36], [4.94, 2.31, 34.36], [2.46, 13.25, 33.23], [4.94, 15.36, 33.61], [4.96, 2.05, 31.94], [2.47, 15.89, 31.94], [4.94, 15.64, 31.13], [2.44, 13.45, 30.79]], "relaxed_positions_A": [[3.59, 5.94, 7.62], [1.1, 4.01, 7.62], [3.57, 3.38, 7.29], [1.08, 6.58, 7.29], [3.67, 0.45, 7.41], [1.19, 1.53, 7.42], [2.51, 1.97, 9.57], [0.03, 0.02, 9.56], [2.47, 7.29, 9.47], [4.96, 2.66, 9.47], [2.56, 4.58, 9.53], [0.07, 5.37, 9.53], [1.41, 5.97, 11.62], [3.9, 3.98, 11.62], [1.4, 3.33, 11.58], [3.89, 6.62, 11.58], [1.45, 0.63, 11.58], [3.93, 1.36, 11.58], [0.3, 1.99, 13.66], [2.79, 0.0, 13.66], [0.3, 7.33, 13.66], [2.79, 2.62, 13.66], [0.3, 4.61, 13.66], [2.79, 5.34, 13.66], [4.17, 5.97, 15.73], [1.68, 3.98, 15.73], [4.17, 3.35, 15.73], [1.68, 6.6, 15.73], [4.17, 0.63, 15.73], [1.68, 1.36, 15.73], [3.06, 1.99, 17.8], [0.57, 0.0, 17.8], [3.06, 7.33, 17.8], [0.57, 2.62, 17.8], [3.06, 4.61, 17.8], [0.57, 5.34, 17.8], [1.95, 5.97, 19.87], [4.44, 3.98, 19.87], [1.95, 3.35, 19.87], [4.44, 6.6, 19.87], [1.95, 0.63, 19.87], [4.44, 1.36, 19.87], [0.84, 1.99, 21.94], [3.33, 0.0, 21.94], [0.84, 7.33, 21.94], [3.33, 2.62, 21.94], [0.84, 4.61, 21.94], [3.33, 5.34, 21.94], [4.71, 5.97, 24.01], [2.23, 3.98, 24.02], [4.72, 3.33, 24.03], [2.23, 6.61, 24.0], [4.69, 0.61, 24.03], [2.2, 1.38, 24.03], [3.61, 1.98, 26.1], [1.12, 0.01, 26.11], [3.64, 7.32, 26.08], [1.15, 2.65, 26.15], [3.61, 4.62, 26.08], [1.12, 5.36, 26.07], [2.57, 6.02, 28.02], [0.07, 4.04, 28.09], [2.58, 3.44, 28.25], [0.1, 6.63, 28.2], [2.43, 0.45, 28.22], [4.92, 1.54, 28.22], [3.59, 13.9, 7.62], [1.1, 11.97, 7.62], [3.57, 11.34, 7.29], [1.08, 14.54, 7.29], [3.67, 8.42, 7.41], [1.19, 9.49, 7.42], [2.51, 9.93, 9.57], [0.03, 7.98, 9.56], [2.47, 15.25, 9.47], [4.96, 10.62, 9.47], [2.56, 12.54, 9.53], [0.07, 13.33, 9.53], [1.41, 13.93, 11.62], [3.9, 11.94, 11.62], [1.4, 11.3, 11.58], [3.89, 14.58, 11.58], [1.45, 8.59, 11.58], [3.93, 9.33, 11.58], [0.3, 9.95, 13.66], [2.79, 7.96, 13.66], [0.3, 15.29, 13.66], [2.79, 10.58, 13.66], [0.3, 12.57, 13.66], [2.79, 13.3, 13.66], [4.17, 13.93, 15.73], [1.68, 11.94, 15.73], [4.17, 11.31, 15.73], [1.68, 14.56, 15.73], [4.17, 8.59, 15.73], [1.68, 9.32, 15.73], [3.06, 9.95, 17.8], [0.57, 7.96, 17.8], [3.06, 15.29, 17.8], [0.57, 10.58, 17.8], [3.06, 12.57, 17.8], [0.57, 13.3, 17.8], [1.95, 13.93, 19.87], [4.44, 11.94, 19.87], [1.95, 11.31, 19.87], [4.44, 14.56, 19.87], [1.95, 8.59, 19.87], [4.44, 9.32, 19.87], [0.84, 9.95, 21.94], [3.33, 7.96, 21.94], [0.84, 15.29, 21.94], [3.33, 10.58, 21.94], [0.84, 12.57, 21.94], [3.33, 13.3, 21.94], [4.71, 13.94, 24.02], [2.22, 11.95, 24.01], [4.72, 11.31, 24.01], [2.23, 14.59, 24.03], [4.69, 8.59, 23.99], [2.2, 9.32, 23.99], [3.62, 9.94, 26.01], [1.13, 7.98, 26.01], [3.63, 15.27, 26.15], [1.15, 10.6, 26.08], [3.61, 12.56, 26.07], [1.12, 13.3, 26.08], [2.56, 13.88, 28.09], [0.08, 11.9, 28.02], [2.58, 11.29, 28.2], [0.09, 14.48, 28.25], [2.43, 8.52, 28.07], [4.92, 9.39, 28.07], [2.47, 10.35, 46.56], [4.96, 12.89, 46.55], [2.47, 7.95, 45.76], [4.97, 9.98, 45.77], [4.96, 12.62, 44.12], [2.47, 10.62, 44.13], [4.96, 10.22, 43.34], [2.47, 7.71, 43.34], [2.47, 10.36, 40.4], [4.96, 12.87, 40.4], [2.47, 7.97, 39.62], [4.96, 9.95, 39.61], [4.96, 12.61, 37.97], [2.48, 10.63, 37.97], [4.96, 10.22, 37.19], [2.47, 7.71, 37.19], [2.47, 10.35, 33.66], [4.96, 12.91, 34.24], [2.47, 7.9, 32.73], [4.95, 10.03, 32.73], [4.99, 13.01, 31.87], [2.46, 11.01, 31.38], [4.97, 10.99, 30.62], [2.49, 6.94, 30.62], [2.47, 5.05, 46.56], [4.96, 7.58, 46.55], [2.47, 2.64, 45.76], [4.97, 4.68, 45.77], [4.96, 7.32, 44.12], [2.47, 5.31, 44.13], [4.96, 4.91, 43.34], [2.47, 2.4, 43.34], [2.47, 5.05, 40.4], [4.96, 7.57, 40.4], [2.47, 2.66, 39.62], [4.96, 4.65, 39.61], [4.96, 7.3, 37.97], [2.48, 5.32, 37.97], [4.96, 4.91, 37.19], [2.47, 2.4, 37.19], [2.48, 5.02, 34.24], [4.96, 7.58, 33.66], [2.48, 2.59, 33.75], [4.98, 4.65, 33.35], [4.95, 6.91, 31.37], [2.51, 4.92, 31.88], [4.98, 4.42, 30.86], [2.49, 2.26, 31.24], [2.47, 15.66, 46.56], [4.96, 2.27, 46.55], [2.47, 13.26, 45.76], [4.97, 15.29, 45.77], [4.96, 2.01, 44.12], [2.47, 0.0, 44.13], [4.96, 15.53, 43.34], [2.47, 13.01, 43.34], [2.47, 15.67, 40.4], [4.96, 2.26, 40.4], [2.47, 13.28, 39.62], [4.96, 15.26, 39.61], [4.96, 1.99, 37.97], [2.48, 0.01, 37.97], [4.96, 15.53, 37.19], [2.47, 13.02, 37.19], [2.48, 15.61, 34.48], [4.97, 2.32, 34.48], [2.49, 13.28, 33.35], [4.97, 15.34, 33.75], [4.97, 2.03, 32.12], [2.49, 15.9, 32.12], [4.98, 15.66, 31.24], [2.49, 13.51, 30.86]], "largest_force_eV_per_A": 0.064}, "notes_on_the_results": {"warnings": ["The slab of RuAl₂ carries a field, by which its levels are put 0.14 eV lower at the interface than in its middle. The values are less sure for that.", "Alone, the slab of RuAl₂ has states deep in its gap, as a face that isn't fully reconstructed does. Its bare levels, the dipole and the work may therefore be far from a real surface's, and so may the line-up where the crystals hardly bond.", "The joined cell has next to no gap in r²SCAN, so the offsets depend on how the states there are filled."]}, "run_times": ["structure search with the learned potential PET-MAD and D3 (204 atoms): 309 s on 16 vCPUs (AMD EPYC).", "r²SCAN+rVV10 potentials and edges of a bulk crystal in our DFT code, 2 runs (6 to 8 atoms): 4 to 6 s each on 16 vCPUs (AMD EPYC).", "HSE06 band edges of a bulk crystal in our DFT code, 2 runs (6 to 8 atoms): 8 to 12 s each on 16 vCPUs (AMD EPYC, Intel Xeon).", "r²SCAN+rVV10 relaxation of a slab in our DFT code, 3 runs (72 to 204 atoms): 91 to 927 s each on 16 vCPUs (AMD EPYC, Intel Xeon).", "r²SCAN+rVV10 single point of a slab in our DFT code, 3 runs (72 to 204 atoms): 51 to 242 s each on 16 vCPUs (Intel Xeon)."]}